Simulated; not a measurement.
{"formula": "FrZn2F6", "space_group": "P-31m", "property": "magnetic ordering temperature, exchange couplings and magnons", "method": {"name": "r²SCAN linear response, with a classical Monte Carlo", "program": "The DFT code and UppASD 6.0.2", "known_error": "Our tests had too few crystals with such spins to give its error, but a weak ferromagnet's temperature can be over ten times too high."}, "notes": ["These values belong to the calculated collinear order, which may well not be the real one, and another order would have others.", "The spins are turned slightly, with all the electrons free to relax, and the energy is mapped on E = −Σ J e·e over pairs of unit vectors, so a positive J favours parallel spins.", "The response is on a k-mesh of 648 points, with 102 empty bands and a smearing of 0.1 eV.", "The Curie–Weiss temperature is much rougher than an ordering temperature, and can have the wrong sign where couplings compete.", "The values leave out spin–orbit coupling.", "The remaining notes are on the crystal's structure and ground state.", "Nearly all the compounds of Fr from which the hull is built are copies of like elements' compounds, so a missing competing phase is likelier than usual.", "Without a U, r²SCAN can turn an insulating oxide or halide with moments into a metal.", "r²SCAN can give a metal moments that are too large, or that the real one lacks, and can choose the wrong order."], "caution": "Some of these results are doubtful; see the notes after them.", "structure": {"cell": {"a": 5.318, "c": 6.684}, "sites": [["Fr", "1a", 0, 0, 0], ["Zn", "2d", "1/3", "2/3", 0.5], ["F", "6k", 0.3956, 0, 0.3329]], "relaxed_in": "r²SCAN", "starting_structure": "a guess, made by putting other elements into another crystal's structure, with its cell estimated from like compounds, by learned potentials and a fit to DFT's volumes"}, "values": {"curie_temperature_K": null}, "ground_state": {"method": "r²SCAN", "program": "dft", "energy_above_hull_meV_per_atom": 21, "magnetic_order": "ferromagnetic", "kind_of_order_is_decided_in_this_method": false}, "notes_on_the_results": {"notes": ["None of the figures below is given as a value, since its spins lie on molecules or small clusters, whose atoms turn together, and the model takes each atom for a spin of its own.", "An oxide or a halide without a gap is often a false metal, whose couplings can be far from the real crystal's.", "In this calculation it is a metal. Its spins are Zn 0.24 and F 0.09 μB, with what they induce around them.", "The chief couplings in meV, each with the first atom's number of such neighbours: Zn–F +19.1 (6 at 1.98 Å), +0.8 (6 at 4.58 Å); F–F +1.8 (1 at 2.49 Å), +1.0 (4 at 2.83 Å), −3.6 (2 at 3.07 Å), +0.01 (2 at 3.64 Å), +7.0 (2 at 3.91 Å), +0.08 (1 at 6.12 Å); Zn–Zn −3.7 (3 at 3.07 Å).", "All of one atom's couplings add up to: Zn +106, F +50.8 meV. The model fades them out between 7 and 14 Å, and each sum is of the faded ones, though the chief couplings are given whole.", "In the model this order is stable against every small turn, so no spiral, canting or other order lies lower.", "In a classical Monte Carlo (UppASD) it orders at 88 K, against 267 K in mean field. In one direction its order has next to no stiffness, since its layers or chains are hardly coupled or since couplings cancel, and a lone layer or chain of such spins never quite orders. So the Monte Carlo's figure is only an estimate: the temperature at which the order spreads across the finite sample that was simulated, or across one of its layers. Whether and where the real crystal orders would depend on its anisotropy and on quantum fluctuations, which are left out. The Curie–Weiss temperature is +216 K.", "Magnons, by UppASD's linear spin-wave theory without anisotropy: their band is 1890 meV wide, and the stiffness D of ħω = Dq² is 211 meV Å², the geometric mean of three principal values that run from 31 to 550. That is an exchange stiffness A of 0.52 pJ/m. The higher magnons would be broadened by the electrons' spin flips. The model holds these small moments at a fixed size, so its magnons may be far off.", "The remaining notes are on the crystal's structure and ground state.", "The magnetic order is undecided, since the lowest states are too close to rank with confidence.", "The Zn ions lie on a symmetry axis and, by a rough count from the net moment, may have their d level partly filled. Uniform strains that split it led to no clearly lower state, but no run started from a Jahn–Teller distortion that alternates from ion to ion. So r²SCAN could have missed a gap that needs such a distortion, or an order of the orbitals or charges."]}, "run_times": {"this_property": ["r²SCAN single point (9 atoms, 100 k-points, spin-polarised, light settings): 19 s on 4 vCPUs (Intel Xeon).", "r²SCAN single point with exchange couplings (9 atoms, 648 k-points, spin-polarised): 58 min on 16 vCPUs (Intel Xeon).", "UppASD, classical Heisenberg Monte Carlo temperature scan with the model's ground state and spin waves (8 spins and 2,200 couplings per cell, supercells of some thousands of spins): 40 s on 16 vCPUs (AMD EPYC).", "Together these used 16 vCPU-hours."]}}